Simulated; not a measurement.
{"reaction": "ScCl3 + Si2H6 → ScHCl2 + SiH3SiH2Cl", "what": "Exchange of ligands in the gas: Cl on Sc changes places with H on the Si of Si2H6.", "about": "One reaction of two uncharged molecules in the gas. The first is a precursor for atomic layer or chemical vapour deposition, a fragment of one or the product of its earlier exchanges, and the other a co-reactant, etchant, by-product or radical that it may meet. Such reactions run where doses overlap, and are only analogues of those on a surface. The reaction was listed by rule, so the same pair may react faster in another way, and its molecules may never have been made. Each is taken as a monomer, though some, such as BH3 and many of Al's, dimerise. Formulas show which atoms are joined, and no multiple bonds.", "method": {"program": "PySCF 2.15.1, in Gaussian basis sets with density fitting. Elements beyond Kr have scalar-relativistic core potentials, and lighter ones no relativity.", "search": "The learned potential OrbMol-v2 searched each molecule's shapes, conformers and spins. It sought the path from random guesses with the bonds half made, and by drawing the free molecules together, and followed each saddle down on both sides. Isomers of one complex are taken to interconvert freely.", "structures": "The lowest few forms of each molecule and the lowest path's saddles were relaxed in ωB97X-D3(BJ), in def2-TZVP with def2-SVP on C and H. So were that path's intermediates, and the reactants' complex and the deepest one where the potential binds them by over 34 kJ/mol, in one whole spin. That functional also gave the harmonic vibrations (by finite differences), the dipoles, the Mayer bond orders and the Hirshfeld charges, whose free atoms are spherical, spin-restricted Hartree–Fock ones.", "energies": "Single points on those structures in def2-TZVPD, with no counterpoise correction. ωB97M-V is the main method, and each molecule has the spin that is lowest in it. Open shells are unrestricted, and so is a singlet saddle, pair's complex or molecule with a partly filled d shell, where ωB97X-D3(BJ) finds that lower. Those states were tested for stability only in that functional, from which the others start. The d⁰ molecules of Cr, Ru and Os were tested too, unless a doubt says otherwise, but are taken as open shells only where all four functionals prefer that by 8 kJ/mol or more, since exact exchange favours it. Other singlet molecules are restricted and untested. r²SCAN has no exact exchange, and usually puts barriers too low. Spin–orbit coupling is left out, but for the levels of free O, OH and halogen atoms, which are from separate first-order PBE0 runs in our DFT code.", "CCSD(T)": "On restricted Hartree–Fock orbitals with a frozen core, in def2-TZVPP, plus MP2's change on going to def2-QZVPP. It isn't extrapolated to a complete basis. Transition metals' outer s and p shells, and the d shells of Ga to Br and In to I, are correlated in these valence bases with no counterpoise correction, which overbinds their saddles and complexes (by up to 26 kJ/mol, or 39%, in a few tests in MP2).", "thermal_terms": "Ideal gases at 1 bar, of rigid rotors with unscaled harmonic vibrations, each in one conformer. The entropy of modes under about 100 cm⁻¹ is damped by Grimme's formula. All the methods share these terms.", "rates": "Transition-state theory from the free reactants over each saddle, with Eckart's tunnelling. That is in series with their meeting, as hard spheres 5 Å across, and with the products' parting, by detailed balance with such a meeting (or for a single product, with its falling apart at kT/h). They're forward rates, in the limit of high pressure, with any complex in a steady state. An error of 10 kJ/mol changes one eightfold at 300 °C. The shared entropies' error can be tenfold too, and isn't in the spread."}, "known_errors": ["Against measurements on small molecules, ωB97M-V missed three of our five marks. Its reaction enthalpies are off by 7 kJ/mol on average (8%) in 27 cases with no transition metal, which passed, and by 20 (24%) in 14 with one, which missed. Its 16 rates of abstraction are off threefold on average, which passed. Its 12 other rates are off twentyfold, and their changes between like cases by 106%, which missed. The worst are its only two of transition metals: Ti(NMe2)4 with NH3 is ten million times too slow, for no known reason, and Fe(CO)4 with H2, which changes spin, 20,000 times too fast. Its 20 activation energies are off by 7 kJ/mol (42%), which missed. In that order CCSD(T), which lacks that Ti case, is off by 6%, 16%, elevenfold, eightfold and 21%. Four more cases have no calculated rate. Nearly all the rates are of silanes and germanes, and none is of Mo, W, Ru, Rh or Ir, nor of an exchange between centres, a silylation, an addition to an oxo or a transfer of O.", "In 47 random cases with a rate, most of them small, a separate search from other random starts gave one over ten times higher in 1 (2%), by 300,000 times, and over ten times lower in 2.", "DFT refines only the potential's lowest saddle for a stage, unless that fails. "], "molecules": {"ScCl3": {"spin": "singlet", "reacting_bonds": ["Sc–Cl 2.27 Å, order 1.09"], "charges_e": ["Sc +0.70"], "dipole_D": 0.01, "symmetry_number": 6}, "Si2H6": {"spin": "singlet", "reacting_bonds": ["Si–H 1.49 Å, order 0.95"], "charges_e": ["Si +0.20"], "dipole_D": 0.0, "symmetry_number": 6}, "ScHCl2": {"spin": "singlet", "reacting_bonds": ["Sc–H 1.79 Å, order 0.96"], "charges_e": ["Sc +0.71"], "dipole_D": 0.46, "symmetry_number": 2}, "SiH3SiH2Cl": {"spin": "singlet", "reacting_bonds": ["Si–Cl 2.06 Å, order 1.11"], "charges_e": ["Si +0.25"], "dipole_D": 1.44, "symmetry_number": 1}}, "reaction_enthalpy_at_298_K_kJ_mol": {"ωB97M-V": 128.6, "PW6B95-D3(BJ)": 136.7, "PBE0-D3(BJ)": 136.3, "r²SCAN-D4": 143.5, "CCSD(T)": 140.8, "range": "14.9 kJ/mol, 11% of their mean size", "signs": "agree"}, "of_which_zero_point_kJ_mol": -4.7, "reaction_entropy_at_298_K_J_mol_K": 26.7, "ωB97M-V_reaction_free_energy_at_1_bar_kJ_mol": {"100 °C": 118.4, "200 °C": 115.3, "300 °C": 112.2, "400 °C": 108.9}, "paths": [{"whole_spin": "singlet", "tries": 64, "path": "The lowest found. A lower one may exist.", "stages": [{"no_barrier": "On the potential the free products can fall together into the reactants' complex with no barrier. ωB97X-D3(BJ) single points at 20 places on that approach, from +1 to -207 kJ/mol over those molecules in their lowest spins, show none over 4 kJ/mol, though one between two of them wouldn't show, and that functional and basis tend to bind more than ωB97M-V does."}], "lowest_complexes_found": [{"what": "the reactants' complex", "enthalpy_over_the_free_reactants_at_298_K_kJ_mol": {"ωB97M-V": -47.0, "PW6B95-D3(BJ)": -51.0, "PBE0-D3(BJ)": -48.8, "r²SCAN-D4": -45.6, "range": "5.4 kJ/mol, 11% of their mean size", "signs": "agree"}, "entropy_at_298_K_J_mol_K": -139.7, "parting": ["Sc–Cl 2.29 Å, order 1.04", "Si–H 1.52 Å, order 0.69"], "forming": ["Sc–H 2.05 Å, order 0.25", "Si–Cl 3.55 Å, order 0.00"], "other_bonds_between_the_two": ["Sc–Si 3.16 Å, order 0.20"], "charge_on_the_first_reactants_atoms_e": -0.17}]}], "rates": {"no_saddle": "The methods enter only by the reaction's free energy, so their agreement says nothing of the rate's error.", "°C": [100, 200, 300, 400], "log10_rate_constant_cm3_per_molecule_and_s": {"ωB97M-V": [-26.1, -22.2, -19.6, -17.8], "PW6B95-D3(BJ)": [-27.2, -23.1, -20.4, -18.5], "PBE0-D3(BJ)": [-27.2, -23.1, -20.4, -18.4], "r²SCAN-D4": [-28.2, -23.8, -21.0, -19.0], "CCSD(T)": [-27.8, -23.5, -20.8, -18.8], "range": [2.1, 1.6, 1.4, 1.2]}, "ωB97M-V_log10_chance_per_collision": [-16.6, -12.8, -10.3, -8.5], "ωB97M-V_limited_at_300_°C_by": "the products' parting, so this is only a ceiling, and the need to line up can make the real rate far lower"}, "run_times": ["search over shapes, conformers and spins, with the learned potential OrbMol-v2, 4 runs (4 to 8 atoms): 12 to 16 s each on 4 vCPUs (AMD EPYC, Intel Xeon).", "ωB97X-D3(BJ) relaxations and vibrations, and single points in four functionals, in PySCF (4 atoms): 77 s on 8 vCPUs (AMD EPYC).", "ωB97X-D3(BJ) relaxations and vibrations, and single points in four functionals, in PySCF, 3 runs (4 to 8 atoms): 59 to 114 s each on 4 vCPUs (AMD EPYC, Intel Xeon).", "search for a reaction's path, with the learned potential OrbMol-v2 (12 atoms): 208 s on 16 vCPUs (AMD EPYC).", "ωB97X-D3(BJ) single points along a path, in PySCF (12 atoms): 309 s on 8 vCPUs (AMD EPYC).", "ωB97X-D3(BJ) relaxation of a complex, its vibrations, and single points in four functionals, in PySCF (12 atoms): 716 s on 8 vCPUs (Intel Xeon).", "CCSD(T) in a triple-zeta basis, and MP2 in that and a quadruple-zeta one, in PySCF (4 atoms): 182 s on 8 vCPUs (AMD EPYC).", "CCSD(T) in a triple-zeta basis, and MP2 in that and a quadruple-zeta one, in PySCF, 3 runs (4 to 8 atoms): 59 to 179 s each on 4 vCPUs (AMD EPYC)."]}